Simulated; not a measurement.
{"series": "The size of Y on a site of Si in crystals with a gap, at the charge 0", "what_changes": "the host", "about": "These values are gathered from the members' own records, and the series may have further members that aren't given here. A pair of members is compared in the methods that have both. The methods disagree on it if two put it in opposite orders, each by more than any stated margin, and it's otherwise too close to tell if one is within that margin. Signs are counted likewise. A percentage is null where the mean size is within the margin. Agreement between methods doesn't show that they're right.", "quantities": [{"quantity": "the relaxation volume, in Å³", "methods_and_checks": ["Plane-wave PAW DFT, from supercells' stresses, with each method on its own lattice. Against measurements, and as a share of their mean size, HSE06 missed the volumes of 12 dopants in Si, Ge, GaAs and diamond by 20% on average, the pressure shifts of 16 levels in Si, Ge, GaAs and InP by 19%, and the traceless dipoles of 6 defects in Si and diamond by 26%, with every clear sign right. Most of those levels' shifts are largely the band's own. No other host was checked, and so no oxide or nitride."], "members": [{"member": "4H-SiC", "HSE06": 13.9, "DD-r²SCAN": 14.1, "r²SCAN": 14.1}, {"member": "SiGe ordered as zinc blende", "HSE06": 16.5, "DD-r²SCAN": 17.8, "r²SCAN": 17.6}, {"member": "silicon", "HSE06": 11.4, "DD-r²SCAN": 12.0, "r²SCAN": 11.4, "HSEsol": 8.9}, {"member": "α-quartz", "note": "This volume may depend on the supercell."}, {"member": "β-Si3N4", "HSE06": 17.3, "DD-r²SCAN": 17.3, "r²SCAN": 17.5}]}]}